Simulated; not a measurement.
{"material": "C2/c Ta₂O₅(100) on R-3m Sr₃V₂O₈(0001)", "family": "junctions of semiconductors and insulators", "design": {"substrate": "Sr3V2O8", "film": "Ta2O5", "fit": 1}, "method": "One abrupt interface between two stoichiometric slabs in vacuum, at 0 K, with the film strained to the substrate. Indices are on the axes of each space group's standard setting. Each crystal was relaxed beforehand in r²SCAN+rVV10 in VASP. The learned potential PET-MAD ranked its faces and endings, and with D3 chose the arrangement, and but for magnetic metals and some other magnets set the film's thinning and inner displacements and each slab's far face, which DFT holds as they are. r²SCAN+rVV10 in our DFT code (PAW, 480 eV, dipole correction) relaxed up to 6 Å on each side of the interface, and the same atoms of each slab alone, for up to three pairs of endings. The values are those of the pair with the highest work of separation less the cost of its two cuts, which is the potential's less what the bare slabs gain in DFT. Band edges are those of the unstrained bulk crystals in HSE06, plus any spin–orbit shift from r²SCAN in VASP, lined up by the atoms' potentials in each slab's middle, and followed to the interface along any field there.", "check_against_measurements": {"summary": "The valence offsets were compared with published measurements on 103 pairs, whatever face was measured, and the conduction offsets on 40, many of them derived from measured gaps. They were 0.91 and 0.93 eV off (root mean square). Half of the valence offsets were within 0.38 eV, but 19 missed by over 1 eV, and the worst by 3.9 eV. Sorted afterwards, those with a face that is said to be made neutral by a partly filled plane, or with a warning of a field, did no better than predicting no change, and those with a gap of over 6 eV were about 1.2 eV off. The work and the dipole are unchecked. About a fifth of the library was added after this comparison: most of its magnets, ordered alloys and semimetals, every crystal of over 24 atoms, and those with Pr, Nd or a noble gas.", "properties": {"valence offset": {"bar": "missed, with a mean error in a change of 0.92 eV, against a bar of 0.35 and 1.76 for predicting no change", "least_change_taken_as_resolved": "0.95 eV"}, "conduction offset": {"bar": "missed, with a mean error in a change of 0.70 eV, against a bar of 0.35 and 1.42 for predicting no change", "least_change_taken_as_resolved": "0.95 eV"}}}, "known_limit": "Our DFT code often warns that a k-mesh, which is shifted off Γ, lacks the crystal's symmetry. For 107 bulk crystals with that warning, the HSE06 gaps were within 0.1 eV of VASP's. Its effect on the slabs is untested.", "warnings": ["This is the B form of Ta₂O₅, which is made under pressure, and not the form of usual films.", "Nothing tests how far the two crystals would react in time, or whether this interface could be grown. Other faces, endings or oxygen contents can give very different values."], "substrate": {"formula": "Sr3V2O8", "space_group": "R-3m", "lattice_lengths_A": [5.579, 5.579, 20.135], "face": "(0001)", "cells_in_the_ending": 1, "outer_planes_before_relaxing": "Sr, O₃ at 0.6 Å, V at 1.2 Å, SrO at 2.5 Å", "on_the_relaxed_bare_face": "each element's outermost atom lies at a depth of 0.0 Å for Sr, 0.3 Å for O and 1.0 Å for V", "hse06_gap_eV": 5.23, "r2scan_rvv10_gap_without_spin_orbit_coupling_eV": 4.06, "spin_orbit_coupling_included": true, "bare_ionisation_energy_eV": 5.34, "bare_electron_affinity_eV": 0.11}, "film": {"formula": "Ta2O5", "space_group": "C2/c", "lattice_lengths_A": [12.798, 4.838, 5.511], "face": "(100)", "cells_in_the_ending": 1, "outer_planes_before_relaxing": "O₂, Ta₂ at 0.8 Å, O₂ at 1.2 Å, O₂ at 2.5 Å", "on_the_relaxed_bare_face": "each element's outermost atom lies at a depth of 0.0 Å for O and 0.8 Å for Ta", "note": "The lattice lengths are the unstrained crystal's, and the bare levels the strained film's.", "hse06_gap_eV": 4.69, "r2scan_rvv10_gap_without_spin_orbit_coupling_eV": 3.68, "spin_orbit_coupling_included": true, "bare_ionisation_energy_eV": 8.84, "bare_electron_affinity_eV": 4.15}, "fit": "2 cells of Ta₂O₅(100) on 2 of Sr₃V₂O₈(0001), with [001] along [1-210], in 53.9 Å² and 162 atoms; the film is strained by +1.2% and −0.1% in the plane and −0.3% along its normal", "values": {"valence_offset_eV": -0.31, "conduction_offset_eV": -0.85, "work_of_separation_J_per_m2": 1.03, "shortest_distance_across_A": 2.07, "interface_dipole_eV": 3.19, "alignment": "staggered (type II), with the lower conduction edge in Ta₂O₅ and the higher valence edge in Sr₃V₂O₈"}, "standard_errors": {}, "definitions": {"valence_offset_eV": "The film's valence edge less the substrate's.", "conduction_offset_eV": "The film's conduction edge less the substrate's.", "work_of_separation_J_per_m2": "The energy to part the interface into two relaxed slabs, with the film still strained.", "shortest_distance_across_A": "The shortest distance between an atom of the substrate and one of the film.", "interface_dipole_eV": "How far joining raises the film's levels against the substrate's, from where a common vacuum level puts them."}, "search": ["the learned potential PET-MAD, with D3's dispersion, relaxed 32 placings, and has a work of separation of 1.03 J/m² for this one", "Sr₃V₂O₈ ends, before relaxing and in one cell of its face, in Sr, O₃ at 0.6 Å, V at 1.2 Å, SrO at 2.5 Å", "Ta₂O₅ ends, before relaxing and in one cell of its face, in O₂, Ta₂ at 0.8 Å, O₂ at 1.2 Å, O₂ at 2.5 Å"], "other_endings": [], "bonding": "shortest distance across 2.07 Å (Ta–O, the film's atom first); contacts within 1.17 times their covalent radii and 0.7 Å of both atoms' shortest: Ta–O 3.7 per nm² at 2.07–2.32 Å, O–Sr 9.3 per nm² at 2.46–2.88 Å, Ta–Sr 1.9 per nm² at 3.20 Å", "structure": {"cell_A": [[5.579, 0.0, 0.0], [0.0, 9.663, 0.0], [0.0, 0.0, 51.2]], "symbols": "Sr O O O V O Sr O V O O O Sr Sr O O O V O Sr O V O O O Sr Sr O O O V O Sr O V O O O Sr Sr O O O V O Sr O V O O O Sr Sr O O O V O Sr O V O O O Sr Sr O O O V O Sr O V O O O Sr O O Ta Ta O O O O O O Ta Ta O O O O Ta Ta O O O O O O Ta Ta O O O O Ta Ta O O O O O O Ta Ta O O O O Ta Ta O O O O O O Ta Ta O O O O Ta Ta O O O O O O Ta Ta O O O O Ta Ta O O O O O O Ta Ta O O", "substrate_atoms": 78, "positions_from_the_learned_potential_A": [[5.48, 0.01, 6.7], [4.23, 2.18, 7.13], [1.51, 2.73, 7.33], [5.21, 4.95, 6.94], [2.74, 1.61, 7.71], [2.98, 4.67, 8.98], [5.41, 3.41, 9.12], [2.88, 1.29, 9.39], [2.78, 4.83, 10.66], [1.4, 3.99, 11.19], [4.16, 4.08, 11.33], [5.51, 1.63, 11.15], [2.79, 1.61, 11.8], [0.0, 3.22, 13.22], [1.4, 0.81, 13.82], [4.18, 0.81, 13.82], [2.79, 3.22, 13.82], [2.79, 4.83, 14.4], [5.58, 3.22, 15.63], [2.79, 1.61, 15.86], [2.79, 4.83, 16.1], [5.58, 3.22, 17.33], [4.18, 2.42, 17.91], [1.4, 2.42, 17.91], [2.79, 0.0, 17.91], [2.79, 4.83, 18.51], [2.79, 1.61, 19.93], [1.55, 3.85, 20.55], [4.32, 4.14, 20.33], [5.5, 1.6, 20.56], [0.02, 3.24, 21.02], [3.17, 1.23, 22.44], [5.32, 9.49, 22.49], [5.37, 3.51, 22.65], [2.58, 1.49, 24.02], [0.91, 1.26, 24.04], [3.34, 0.49, 25.3], [2.88, 3.09, 24.4], [5.57, 3.37, 24.97], [2.69, 4.84, 6.7], [1.45, 7.01, 7.13], [4.3, 7.56, 7.33], [2.42, 0.12, 6.94], [5.53, 6.44, 7.71], [0.19, 9.51, 8.98], [2.62, 8.25, 9.12], [0.1, 6.12, 9.39], [5.57, 0.0, 10.66], [4.19, 8.82, 11.19], [1.37, 8.91, 11.33], [2.72, 6.47, 11.15], [5.58, 6.44, 11.8], [2.79, 8.05, 13.22], [4.18, 5.64, 13.82], [1.39, 5.64, 13.82], [5.58, 8.05, 13.82], [5.58, 9.66, 14.4], [2.79, 8.05, 15.63], [5.58, 6.44, 15.86], [5.58, 9.66, 16.1], [2.79, 8.05, 17.33], [1.39, 7.25, 17.91], [4.18, 7.25, 17.91], [0.0, 4.83, 17.91], [5.58, 9.66, 18.51], [0.0, 6.44, 19.93], [4.12, 8.76, 20.4], [1.37, 8.9, 20.56], [2.66, 6.42, 20.54], [2.74, 8.03, 21.11], [0.06, 6.94, 22.4], [3.01, 4.79, 22.52], [2.94, 8.03, 22.79], [0.15, 6.5, 24.05], [4.35, 5.62, 24.46], [1.46, 5.5, 24.32], [0.29, 7.87, 25.15], [2.92, 7.67, 25.26], [4.09, 1.96, 44.5], [1.29, 6.61, 44.5], [2.62, 2.94, 43.7], [5.4, 5.62, 43.69], [1.12, 4.19, 43.68], [3.91, 4.38, 43.68], [5.48, 6.2, 41.9], [2.69, 2.36, 41.9], [1.77, 4.55, 40.57], [4.56, 4.01, 40.56], [0.25, 5.5, 40.16], [3.04, 3.07, 40.17], [4.0, 6.35, 39.36], [1.22, 2.2, 39.36], [0.12, 4.62, 38.26], [2.9, 3.94, 38.26], [3.87, 5.49, 37.45], [1.09, 3.09, 37.45], [2.34, 6.42, 37.06], [5.14, 2.14, 37.07], [1.49, 3.79, 35.72], [4.24, 4.77, 35.72], [3.38, 2.14, 34.38], [0.59, 6.42, 34.37], [1.86, 3.07, 33.98], [4.64, 5.46, 33.99], [0.02, 3.94, 33.18], [2.82, 4.62, 33.18], [1.74, 2.22, 32.06], [4.53, 6.35, 32.07], [5.45, 3.07, 31.37], [2.66, 5.47, 31.34], [3.94, 3.99, 30.85], [1.14, 4.55, 30.86], [3.12, 6.33, 29.69], [0.26, 2.13, 29.74], [4.9, 4.47, 28.0], [2.08, 4.03, 28.26], [3.22, 5.53, 28.02], [0.48, 2.96, 28.1], [1.73, 6.37, 27.13], [4.52, 2.21, 27.07], [4.09, 6.79, 44.5], [1.29, 1.78, 44.5], [2.62, 7.78, 43.7], [5.4, 0.79, 43.69], [1.12, 9.02, 43.68], [3.91, 9.21, 43.68], [5.48, 1.37, 41.9], [2.69, 7.19, 41.9], [1.77, 9.38, 40.57], [4.56, 8.84, 40.56], [0.25, 0.66, 40.16], [3.04, 7.9, 40.17], [4.0, 1.52, 39.36], [1.22, 7.03, 39.36], [0.12, 9.46, 38.26], [2.9, 8.77, 38.26], [3.87, 0.66, 37.45], [1.09, 7.92, 37.45], [2.34, 1.59, 37.06], [5.14, 6.97, 37.07], [1.49, 8.62, 35.72], [4.24, 9.6, 35.72], [3.38, 6.97, 34.38], [0.59, 1.59, 34.37], [1.86, 7.9, 33.98], [4.64, 0.63, 33.99], [0.02, 8.77, 33.18], [2.82, 9.45, 33.18], [1.7, 7.01, 32.07], [4.46, 1.54, 32.08], [5.49, 7.89, 31.19], [2.71, 0.69, 31.13], [3.98, 8.87, 30.87], [1.19, 9.35, 30.9], [2.96, 1.18, 29.32], [0.28, 7.39, 29.38], [4.68, 9.26, 27.6], [1.9, 8.97, 27.33], [3.19, 0.84, 27.34], [0.35, 7.83, 27.5], [1.58, 1.96, 26.91], [4.36, 6.73, 27.02]], "relaxed_positions_A": [[5.48, 0.01, 6.7], [4.23, 2.18, 7.13], [1.51, 2.73, 7.33], [5.21, 4.95, 6.94], [2.74, 1.61, 7.71], [2.98, 4.67, 8.98], [5.41, 3.41, 9.12], [2.88, 1.29, 9.39], [2.78, 4.83, 10.66], [1.4, 3.99, 11.19], [4.16, 4.08, 11.33], [5.51, 1.63, 11.15], [2.79, 1.61, 11.8], [0.0, 3.22, 13.22], [1.4, 0.81, 13.82], [4.18, 0.81, 13.82], [2.79, 3.22, 13.82], [2.79, 4.83, 14.4], [5.58, 3.22, 15.63], [2.79, 1.61, 15.86], [2.79, 4.83, 16.1], [5.58, 3.22, 17.33], [4.18, 2.42, 17.91], [1.4, 2.42, 17.91], [2.79, 0.0, 17.91], [2.79, 4.83, 18.51], [2.79, 1.61, 19.93], [1.56, 3.84, 20.56], [4.33, 4.16, 20.33], [5.48, 1.6, 20.56], [0.02, 3.25, 21.02], [3.18, 1.25, 22.46], [5.33, 9.49, 22.48], [5.36, 3.53, 22.65], [2.58, 1.5, 24.03], [0.91, 1.27, 24.04], [3.34, 0.48, 25.3], [2.88, 3.1, 24.42], [5.54, 3.35, 24.97], [2.69, 4.84, 6.7], [1.45, 7.01, 7.13], [4.3, 7.56, 7.33], [2.42, 0.12, 6.94], [5.53, 6.44, 7.71], [0.19, 9.51, 8.98], [2.62, 8.25, 9.12], [0.1, 6.12, 9.39], [5.57, 0.0, 10.66], [4.19, 8.82, 11.19], [1.37, 8.91, 11.33], [2.72, 6.47, 11.15], [5.58, 6.44, 11.8], [2.79, 8.05, 13.22], [4.18, 5.64, 13.82], [1.39, 5.64, 13.82], [5.58, 8.05, 13.82], [5.58, 9.66, 14.4], [2.79, 8.05, 15.63], [5.58, 6.44, 15.86], [5.58, 9.66, 16.1], [2.79, 8.05, 17.33], [1.39, 7.25, 17.91], [4.18, 7.25, 17.91], [0.0, 4.83, 17.91], [5.58, 9.66, 18.51], [0.0, 6.44, 19.93], [4.13, 8.74, 20.41], [1.38, 8.91, 20.56], [2.64, 6.42, 20.54], [2.74, 8.03, 21.11], [0.04, 6.92, 22.41], [3.02, 4.8, 22.52], [2.92, 8.04, 22.8], [0.15, 6.5, 24.06], [4.35, 5.61, 24.49], [1.47, 5.5, 24.33], [0.29, 7.87, 25.17], [2.92, 7.66, 25.25], [4.07, 1.95, 44.49], [1.28, 6.6, 44.49], [2.6, 2.94, 43.69], [5.39, 5.61, 43.69], [1.11, 4.18, 43.67], [3.9, 4.37, 43.67], [5.46, 6.19, 41.89], [2.67, 2.35, 41.9], [1.76, 4.54, 40.56], [4.55, 4.0, 40.56], [0.24, 5.49, 40.16], [3.03, 3.06, 40.16], [3.99, 6.34, 39.36], [1.21, 2.19, 39.35], [0.11, 4.62, 38.25], [2.89, 3.93, 38.26], [3.85, 5.48, 37.45], [1.07, 3.08, 37.45], [2.33, 6.41, 37.05], [5.12, 2.13, 37.06], [1.48, 3.78, 35.72], [4.23, 4.76, 35.72], [3.37, 2.13, 34.38], [0.57, 6.41, 34.37], [1.84, 3.06, 33.98], [4.62, 5.46, 33.98], [0.01, 3.93, 33.18], [2.81, 4.61, 33.17], [1.74, 2.21, 32.06], [4.52, 6.34, 32.06], [5.45, 3.06, 31.36], [2.66, 5.47, 31.33], [3.94, 3.98, 30.85], [1.14, 4.54, 30.85], [3.12, 6.31, 29.67], [0.25, 2.12, 29.73], [4.91, 4.47, 27.98], [2.08, 4.02, 28.26], [3.22, 5.52, 27.99], [0.48, 2.95, 28.1], [1.72, 6.36, 27.12], [4.51, 2.21, 27.07], [4.07, 6.78, 44.49], [1.28, 1.77, 44.49], [2.6, 7.77, 43.69], [5.39, 0.78, 43.69], [1.11, 9.01, 43.67], [3.9, 9.2, 43.67], [5.46, 1.36, 41.89], [2.67, 7.18, 41.9], [1.76, 9.37, 40.56], [4.55, 8.84, 40.56], [0.24, 0.65, 40.16], [3.03, 7.89, 40.16], [3.99, 1.51, 39.36], [1.21, 7.02, 39.35], [0.11, 9.45, 38.25], [2.89, 8.76, 38.26], [3.85, 0.65, 37.45], [1.07, 7.91, 37.45], [2.33, 1.58, 37.05], [5.12, 6.96, 37.06], [1.48, 8.61, 35.72], [4.23, 9.59, 35.72], [3.37, 6.96, 34.38], [0.57, 1.58, 34.37], [1.84, 7.89, 33.98], [4.62, 0.62, 33.98], [0.01, 8.76, 33.18], [2.81, 9.44, 33.17], [1.69, 7.0, 32.06], [4.46, 1.52, 32.08], [5.49, 7.88, 31.18], [2.71, 0.68, 31.12], [3.98, 8.86, 30.86], [1.18, 9.35, 30.9], [2.96, 1.19, 29.32], [0.27, 7.36, 29.38], [4.68, 9.27, 27.61], [1.91, 8.97, 27.35], [3.2, 0.83, 27.34], [0.36, 7.82, 27.49], [1.56, 1.94, 26.9], [4.35, 6.75, 27.03]], "largest_force_eV_per_A": 0.017}, "run_times": ["structure search with the learned potential PET-MAD and D3 (162 atoms): 428 s on 16 vCPUs (AMD EPYC).", "r²SCAN+rVV10 potentials and edges of a bulk crystal in our DFT code, 2 runs (13 to 14 atoms): 9 to 11 s each on 16 vCPUs (AMD EPYC, Intel Xeon).", "HSE06 band edges of a bulk crystal in our DFT code, 2 runs (13 to 14 atoms): 10 to 22 s each on 16 vCPUs (AMD EPYC).", "r²SCAN+rVV10 relaxation of a slab in our DFT code, 3 runs (78 to 162 atoms): 44 to 467 s each on 16 vCPUs (AMD EPYC).", "r²SCAN+rVV10 single point of a slab in our DFT code, 3 runs (78 to 162 atoms): 28 to 142 s each on 16 vCPUs (AMD EPYC, Intel Xeon)."]}